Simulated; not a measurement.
{"series": "Wet etching by H₃O⁺ (hydrolysis), with 3 further water molecules: Si–F, with OH or F on the centre", "what_changes": "the number of F groups on the centre", "about": "These values are gathered from the members' own records, and the series may have further members that aren't given here. A pair of members is compared in the methods that have both. The methods disagree on it if two put it in opposite orders, each by more than any stated margin, and it's otherwise too close to tell if one is within that margin. Signs are counted likewise. A percentage is null where the mean size is within the margin. Agreement between methods doesn't show that they're right.", "quantities": [{"quantity": "the free-energy barrier at 25 °C, in kJ/mol, as the largest rise from the separate reactants, their complex or an intermediate", "methods_and_checks": ["Each cluster is a free molecule, whose name gives the bond that breaks after a dash, or as atoms 1 and 2 of its SMILES, and one step's rate isn't a film's etch rate. The functionals' values are def2-TZVPD single points by PySCF 2.15.1, in SMD water unless another continuum is named, on B3LYP-D4's structures, which a learned potential proposed, and with B3LYP-D4's vibrations. Any CCSD(T) is Psi4 1.11's DLPNO, with MP2's correction to the basis limit and ωB97M-V's solvation. The separate reactants are the cluster alone, and the etchant with its waters, each at 1 mol/L but for water, which is pure. Every method's barrier is along the path whose top is the lowest found by ωB97M-V, though it may start from a minimum beside that path, and every method's highest free energy is on that same path, which needn't be the lowest by the other methods. These calculations missed their check against measurements. ωB97M-V's barriers are 13 kJ/mol (17%) off on average for molecules in water, and order 49 of 53 clearly different pairs rightly, but its differences are about as far off as the measured ones are large. Against films' etch rates it's 27 kJ/mol (30%) off for Si, Ge and their compounds, and 44 (54%) too low for metals' oxides. It orders only 24 of 35 clear pairs of films rightly, and wrongly makes nitride faster than silica in dilute HF, and Ge slower than Si in H₂O₂.", "H₃O⁺ has to stay beside the bond, and one of its own few waters attacks, so its barrier is probably higher than in a bath. ", "Water's own path also runs in such a bath, so a barrier above water's doesn't mean that this etchant slows the step."], "members": [{"member": "Si(OH)₃–F", "note": "Associative.", "PBE0-D3(BJ)": 96.8, "r²SCAN-D4": 90.5, "LC-ωPBE-D3(BJ)": 98.3, "CCSD(T)": 109.3, "ωB97M-V in C-PCM": 103.9}, {"member": "Si(OH)₂F–F", "note": "Associative.", "PBE0-D3(BJ)": 88.8, "r²SCAN-D4": 80.3, "LC-ωPBE-D3(BJ)": 91.5, "CCSD(T)": 102.1, "ωB97M-V in C-PCM": 115.5}, {"member": "Si(OH)F₂–F", "note": "Associative.", "PBE0-D3(BJ)": 75.8, "r²SCAN-D4": 69.4, "LC-ωPBE-D3(BJ)": 77.0, "ωB97M-V in C-PCM": 95.2}]}, {"quantity": "the path's highest free energy above the separate reactants at 25 °C, in kJ/mol", "methods_and_checks": ["Each cluster is a free molecule, whose name gives the bond that breaks after a dash, or as atoms 1 and 2 of its SMILES, and one step's rate isn't a film's etch rate. The functionals' values are def2-TZVPD single points by PySCF 2.15.1, in SMD water unless another continuum is named, on B3LYP-D4's structures, which a learned potential proposed, and with B3LYP-D4's vibrations. Any CCSD(T) is Psi4 1.11's DLPNO, with MP2's correction to the basis limit and ωB97M-V's solvation. The separate reactants are the cluster alone, and the etchant with its waters, each at 1 mol/L but for water, which is pure. Every method's barrier is along the path whose top is the lowest found by ωB97M-V, though it may start from a minimum beside that path, and every method's highest free energy is on that same path, which needn't be the lowest by the other methods. These calculations missed their check against measurements. ωB97M-V's barriers are 13 kJ/mol (17%) off on average for molecules in water, and order 49 of 53 clearly different pairs rightly, but its differences are about as far off as the measured ones are large. Against films' etch rates it's 27 kJ/mol (30%) off for Si, Ge and their compounds, and 44 (54%) too low for metals' oxides. It orders only 24 of 35 clear pairs of films rightly, and wrongly makes nitride faster than silica in dilute HF, and Ge slower than Si in H₂O₂.", "H₃O⁺ has to stay beside the bond, and one of its own few waters attacks, so its barrier is probably higher than in a bath. ", "Water's own path also runs in such a bath, so a barrier above water's doesn't mean that this etchant slows the step."], "members": [{"member": "Si(OH)₃–F", "PBE0-D3(BJ)": 96.8, "r²SCAN-D4": 90.5, "LC-ωPBE-D3(BJ)": 98.3, "CCSD(T)": 109.3, "ωB97M-V in C-PCM": 103.9}, {"member": "Si(OH)₂F–F", "PBE0-D3(BJ)": 88.8, "r²SCAN-D4": 80.3, "LC-ωPBE-D3(BJ)": 91.5, "CCSD(T)": 102.1, "ωB97M-V in C-PCM": 115.5}, {"member": "Si(OH)F₂–F", "PBE0-D3(BJ)": 75.8, "r²SCAN-D4": 69.4, "LC-ωPBE-D3(BJ)": 77.0, "ωB97M-V in C-PCM": 95.2}]}]}